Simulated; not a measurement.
{"formula": "Ba3As2O6", "space_group": "P-1", "property": "Bader charges", "method": {"name": "r²SCAN, with Bader's analysis of the density", "program": "our DFT code", "known_error": "In our tests on over 100 crystals, our DFT code's and VASP's mean charges of an element differed by 0.01 e in the median, and by about 0.3 e at most, in perchlorates, where our DFT code's match a calculation with all the electrons."}, "notes": ["Sites are numbered by element in the order of the structure's list, and are given only where an element's atoms differ by 0.05 e or more.", "A Bader charge is not an oxidation state: in a salt it's usually smaller, and in an alloy it also counts how the atoms share the space.", "Our own script averages the atoms' charges, and gives any maximum of the density on a bond between two like atoms of a non-metal or metalloid to those atoms.", "The remaining notes are on the crystal's structure and ground state.", "The gap in r²SCAN is typically 20 to 30% too narrow, by our tests."], "values": {"mean_charges_e": {"Ba": 1.6, "As": 1.64, "O": -1.35}, "charges_of_unlike_sites_e": {"Ba1": 1.57, "Ba2": 1.6, "Ba3": 1.62, "Ba4": 1.61, "Ba5": 1.6}, "mean_basin_volumes_Å3": {"Ba": 24.6, "As": 18.7, "O": 16.1}}, "structure": {"cell": {"a": 5.894, "b": 9.458, "c": 12.13, "alpha": 104.24, "beta": 90.29, "gamma": 107.35}, "sites": [["Ba", "1a", 0, 0, 0], ["Ba", "2i", 0.1362, 0.2803, 0.7954], ["Ba", "2i", 0.2296, 0.3894, 0.2065], ["Ba", "2i", 0.3932, 0.7867, 0.4595], ["Ba", "2i", 0.4888, 0.9705, 0.8018], ["As", "2i", 0.0387, 0.0838, 0.3677], ["As", "2i", 0.2394, 0.5003, 0.5978], ["As", "2i", 0.3231, 0.6663, 0.9966], ["O", "2i", 0.0148, 0.5651, 0.3288], ["O", "2i", 0.0338, 0.0842, 0.2195], ["O", "2i", 0.0851, 0.7451, 1.0012], ["O", "2i", 0.2111, 0.9576, 0.3575], ["O", "2i", 0.2559, 0.0374, 0.6384], ["O", "2i", 0.373, 0.6777, 0.1415], ["O", "2i", 0.3673, 0.6942, 0.6757], ["O", "2i", 0.4212, 0.414, 0.6571], ["O", "2i", 0.4363, 0.1752, 0.0189]], "relaxed_in": "r²SCAN", "starting_structure": "a guess, made by putting other elements into another crystal's structure, and relaxing or resizing it with learned potentials"}, "ground_state": {"method": "r²SCAN", "program": "our DFT code", "energy_above_hull_meV_per_atom": 0, "magnetic_order": "none"}, "run_times": {"this_property": ["Our DFT code, r²SCAN single point with Bader charges (33 atoms, 80 k-points): 38 s on 16 vCPUs (AMD EPYC)."]}}